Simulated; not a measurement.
{"formula": "Ta3Mn8In", "space_group": "P3m1", "property": "orbital make-up of the electronic states", "method": {"name": "r²SCAN, with Löwdin's projections of the states", "program": "our DFT code", "known_error": "In our tests on 61 crystals, our DFT code and VASP agreed within 0.05 eV on a centre and 1 point on a share nine times in ten, but another choice of orbitals often changes a share by 10 to 60% of itself, and typically moves a centre by 0.1 eV, or by 0.3 for an early metal's d and 0.7 for a metal's p."}, "notes": ["Our DFT code projects the states on free atoms' orbitals, made orthogonal by Löwdin's method, and our own script averages over energy, so counts and shares are approximate.", "A shell's centre is the mean energy of the middle 80% of its filled states, over all its element's atoms, and its marks are the means around their 10% and 90% points. Its count includes its share of the bonds, so a formally empty shell has one too.", "Energies are from the Fermi level, and states are counted down to −12 eV, or −17 for Ta 5d, In 5s and In 5p. A shell may have gaps between its marks, so its centre is a mean and needn't be a level. Weight in a distant band can pull a mark far out, and the centre too.", "Densities of states are of both spins, and are converged to about 5%, except beside narrow peaks and in dips. Those at the Fermi level are averaged over about 0.1 eV, so beside a steep edge they take in its tail.", "The rest of the states lies in shells that aren't named, such as most elements' outer s, or in no orbital, as between the atoms. Most metals' empty p shells aren't projected on, so their neighbours' counts and shares take in part of that weight.", "These states are calculated without spin–orbit coupling, which would split In 5p and Ta 5d.", "The remaining notes are on the crystal's structure and ground state.", "r²SCAN can give a metal moments that are too large, or that the real one lacks, and can choose the wrong order.", "r²SCAN's large moments on Mn made several metals' volumes over 5% too large in our tests."], "caution": "The crystal's structure or ground state is in some doubt; see the notes after the results.", "values": {"filled_shells": {"Ta 5d": {"electrons_per_atom": 4.1, "centre_eV": -2.24, "lower_mark_eV": -4.6, "upper_mark_eV": -0.5}, "Mn 3d": {"electrons_per_atom": 5.8, "centre_eV": -2.61, "lower_mark_eV": -4.3, "upper_mark_eV": -0.8}, "In 5s": {"electrons_per_atom": 1.2, "centre_eV": -6.91, "lower_mark_eV": -8.7, "upper_mark_eV": -2.5}, "In 5p": {"electrons_per_atom": 2.8, "centre_eV": -3.6, "lower_mark_eV": -6.1, "upper_mark_eV": -1.0}}, "states_at_the_fermi_level_per_eV_per_atom": 0.67, "mean_states_per_eV_per_atom_in_ranges_from_the_fermi_level": {"−1.5 to 0 eV": 0.97, "−0.3 to 0 eV": 0.73, "0 to 0.3 eV": 0.61, "0 to 1.5 eV": 0.96}, "shares_at_the_fermi_level_percent": {"Mn 3d": 59, "Ta 5d": 27, "In 5p": 2, "the rest": 11}, "states_at_the_fermi_level_per_eV_per_atom_of_its_element": {"Ta 5d": 0.72, "Mn 3d": 0.59, "In 5s": 0.027, "In 5p": 0.15}}, "structure": {"cell": {"a": 4.964, "c": 8.062}, "sites": [["Ta", "1a", 0, 0, 0], ["Ta", "1a", 0, 0, 0.358], ["Ta", "1b", "1/3", "2/3", 0.4925], ["Mn", "1c", "2/3", "1/3", 0.4165], ["Mn", "1c", "2/3", "1/3", 0.9221], ["Mn", "3d", 0.4954, 0.5046, 0.1754], ["Mn", "3d", 0.8378, 0.1622, 0.6667], ["In", "1b", "1/3", "2/3", 0.8607]], "relaxed_in": "r²SCAN", "starting_structure": "a guess, made by putting other elements into another crystal's structure, and relaxing or resizing it with learned potentials"}, "ground_state": {"method": "r²SCAN", "program": "our DFT code", "energy_above_hull_meV_per_atom": 37, "magnetic_order": "antiferromagnetic"}, "notes_on_the_results": {"notes": ["Within 1.5 eV of the Fermi level the density of states, per eV and atom and averaged over about 0.1 eV, is highest (1.17) at +1.40 eV. Within 1.5 eV of the Fermi level it is lowest (0.60) at +0.20 eV.", "The remaining notes are on the crystal's structure and ground state.", "A non-collinear magnetic order, of which none was calculated, is likely to be lower.", "In its magnetic order, a distortion strains the crystal by up to 1.0% and shifts atoms by up to 0.06 Å, which is averaged out in the structure that is given."]}, "run_times": {"this_property": ["Our DFT code, r²SCAN single point with density of states (24 atoms, 320 k-points, 1,764-point k-mesh for the density of states, spin-polarised): 14 min on 16 vCPUs (Intel Xeon)."]}}